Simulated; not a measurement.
{"series": "Selective deposition: Ru(EtCp)₂ [bis(ethylcyclopentadienyl)ruthenium] on a layer of OctPO₃H₂ [octylphosphonic acid] on each surface", "what_changes": "the surface", "about": "These values are gathered from the members' own records, and the series may have further members that aren't given here. A pair of members is compared in the methods that have both. The methods disagree on it if two put it in opposite orders, each by more than any stated margin, and it's otherwise too close to tell if one is within that margin. Signs are counted likewise. A percentage is null where the mean size is within the margin. Agreement between methods doesn't show that they're right.", "quantities": [{"quantity": "the whole precursor's adsorption energy on the full layer, in eV", "methods_and_checks": ["Plane-wave PAW DFT on slabs in the DFT code. Learned potentials proposed the structures, r²SCAN+rVV10 converged them, and any other method is a single point on those. Energies have no zero-point terms. Each member has the fastest of its searched reactions, by transition-state theory at 250 °C and 10 Pa, so the sort can change along the series. A product can fall back until its by-product leaves, or until a further step uses it up, which is assumed to take a second. An H atom that splits off an arriving molecule on a metal is assumed not to return. The layer is one packing in a small periodic cell, on an ideal slab, and a missing molecule repeats in every cell. A real layer has a range of gaps, and boundaries and dirt, and can spread aside to make room. A co-reactant can also change it, as by hydrolysing a silane's remaining ligands. So these numbers don't say whether a real film grows. No barrier in a layer has been checked against a measurement. Forty cases on layers were searched again, from another seed and with twice the effort. In r²SCAN+rVV10, 76 bound states moved by 0.06 eV on average (5% of the binding), and three were lower by 0.2 to 0.9 eV. 126 reactions' tops moved by 0.15 eV (13% of their mean distance from the gas's level): 12 were lower by 0.2 to 1.3 eV, and 14 higher by 0.2 to 1.0. So the fastest rate at 250 °C moved over a hundredfold on 17 of 75 faces. Both searches share their potentials and their rules for sites, and can miss the same path. These are calculated steps on ideal slabs, and no forecast of whether or where a film grows, even where the methods agree. A rule that we built on such steps called 22 of 50 published cases of selective deposition rightly (44%), where always saying “no selectivity” gets 25."], "members": [{"member": "methylated amorphous SiO₂ (a model of SiOCH), with 2.8 Si–CH₃ and 1.4 OH per nm²", "r²SCAN+rVV10": -0.89, "rev-vdW-DF2": -0.82, "optB88-vdW": -1.2, "HSE06-D3(BJ)": -1.01, "ωB97M-V": -1.03}]}, {"quantity": "the energy of the fastest reaction's top on the full layer, from the reactants, in eV"}, {"quantity": "the whole precursor's adsorption energy on the layer with one molecule missing, in eV", "methods_and_checks": ["Plane-wave PAW DFT on slabs in the DFT code. Learned potentials proposed the structures, r²SCAN+rVV10 converged them, and any other method is a single point on those. Energies have no zero-point terms. Each member has the fastest of its searched reactions, by transition-state theory at 250 °C and 10 Pa, so the sort can change along the series. A product can fall back until its by-product leaves, or until a further step uses it up, which is assumed to take a second. An H atom that splits off an arriving molecule on a metal is assumed not to return. The layer is one packing in a small periodic cell, on an ideal slab, and a missing molecule repeats in every cell. A real layer has a range of gaps, and boundaries and dirt, and can spread aside to make room. A co-reactant can also change it, as by hydrolysing a silane's remaining ligands. So these numbers don't say whether a real film grows. No barrier in a layer has been checked against a measurement. Forty cases on layers were searched again, from another seed and with twice the effort. In r²SCAN+rVV10, 76 bound states moved by 0.06 eV on average (5% of the binding), and three were lower by 0.2 to 0.9 eV. 126 reactions' tops moved by 0.15 eV (13% of their mean distance from the gas's level): 12 were lower by 0.2 to 1.3 eV, and 14 higher by 0.2 to 1.0. So the fastest rate at 250 °C moved over a hundredfold on 17 of 75 faces. Both searches share their potentials and their rules for sites, and can miss the same path. These are calculated steps on ideal slabs, and no forecast of whether or where a film grows, even where the methods agree. A rule that we built on such steps called 22 of 50 published cases of selective deposition rightly (44%), where always saying “no selectivity” gets 25."], "members": []}, {"quantity": "the energy of the fastest reaction's top on the layer with one molecule missing, from the reactants, in eV"}]}